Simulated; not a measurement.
{"property": "nucleation of a metal on a surface: a small cluster, flat against heaped", "metal": "Mg", "atoms": 3, "substrate": "Al(111)", "series": ["Mg clusters on Al(111), by the number of atoms", "Clusters of 3 atoms on Al(111), by the metal", "Clusters of 3 Mg atoms, by the substrate"], "slab": "The slab was cut from the bulk crystal, and its lowest 32 atoms are held. Its cell has 64 atoms.", "method": "Plane-wave PAW DFT, with a dipole correction, a 3×3 k-mesh and 0.15 eV of Gaussian smearing, from which the energies are extrapolated to none. r²SCAN+rVV10 (cutoff 450 eV) chose the structures. RPBE (420 eV) and PBEsol (420 eV) relaxed those again wherever they give a value, with no wider search. Each of these has its own lattice constant. In the DFT code each final energy had a search for lower electronic states with collinear spins, which doesn't try every magnetic order. There is no spin–orbit, zero-point or thermal term, and no vibrations were calculated. The free atom is in each method's lowest state, which needn't be the real atom's.", "search": "The learned potentials PET-MAD-S v1.6.0 and PET-OMat-S v1.0.0 (with D3) relaxed 200 random, grown and altered starts, and any that split or came within 4.3 Å of its periodic image was dropped. r²SCAN+rVV10 at 450 eV on a 2×2 k-mesh shifted off Γ began to relax 12 of their low structures, and went on with 7, of which 6 had the full settings. A potential also chose some of the relaxations' steps, but every structure here ends on DFT's own forces (at most 0.06 eV/Å, or 0.08 in the other relaxed methods).", "definitions": "A cluster is heaped if an atom sits on top of others, or stands over 1.2 Å above one and clearly further from the slab, so an upright one counts. Any other is called flat, and can be tilted, puckered or even three-dimensional. Either may be a saddle. One under which a bond of the slab has parted counts apart, as reacted. Reactions, alloying and defects weren't searched for. But for their difference, the energies are of the lower of flat and heaped, and a positive binding is a gain.", "known_errors": "This method missed our own marks against measurements. In r²SCAN+rVV10, dimers' binding on metals had a median error of 47% (0.09 eV; always guessing the measured median gives 34%), too strong in 6 of 14, with the right sign in 10 of 11 changes over 0.1 eV. Lone atoms' binding, nearly all on metals, had a median error of 26% (0.53 eV; always guessing the measured median gives 15%), too strong in 21 of 26, with the right sign in 48 of 62 changes over 0.1 eV. Whether the flat cluster of six is the lower gave the observed wetting in 50 of 59 pairs, and wrongly said 'wets' in 9 and 'does not wet' in 0, while guessing that metals alone are wetted gets 50. No nitride, silica or passivated face was among these. A search of twice the effort from another seed, on 25 random pairs of this sort, ended over 0.1 eV lower for 8 of 129 structures and as much higher for 1 (by at most 1.2 eV, or 11% of that one's binding against free atoms). It found 6 forms that the first hadn't, and missed 3. With a denser mesh (and a metal one layer thicker) or a wider sheet, the binding per atom of 12 clusters of four against free atoms moved by at most 0.09 eV (2%). Heaped less flat moved by at most 0.11 eV (10% of its mean size), but for one case whose new search missed the lowest heap, by 2.0 eV.", "doubts": ["Some of these results are doubtful; see the notes after them."], "note": "Its heaped form is an upright chain, and not a compact mound.", "energies_eV": {"binding per atom, against lone adatoms": {"r²SCAN+rVV10": 0.25, "RPBE": 0.22, "PBEsol": 0.23}, "binding of the last atom, against a lone adatom": {"r²SCAN+rVV10": 0.48, "RPBE": 0.39, "PBEsol": 0.42}, "energy per atom over the bulk metal": {"r²SCAN+rVV10": 0.33, "RPBE": 0.3, "PBEsol": 0.29}, "binding per atom, against free atoms": {"r²SCAN+rVV10": 1.48, "RPBE": 1.03, "PBEsol": 1.43}}, "agreement_on_the_sign": {"binding per atom, against lone adatoms": "all 3 methods agree"}, "structures_in_r²SCAN+rVV10": {"surface_cell_ang": [[11.28, 0.0], [5.64, 9.77]], "flat": {"shape": "planar", "raised_atoms": 0, "distances_between_neighbours_ang": [3.02, 3.03, 3.04], "each_atom's_nearest_in_the_slab_ang": ["Al 2.83, Al 2.93, Al 2.93", "Al 2.82, Al 2.93, Al 2.95", "Al 2.82, Al 2.93, Al 2.95"], "heights_over_the_clean_slab's_highest_atom_but_H_ang": [2.38, 2.37, 2.37], "largest_move_of_a_slab_atom_but_H_ang": 0.06, "atoms'_Hirshfeld_moments_muB": [0.0, 0.0, 0.0], "moment_of_the_cell_muB": 0.0, "work_function_eV": 3.64, "binding_within_the_cluster_lifted_off_and_frozen_eV": 0.57, "binding_of_that_frozen_cluster_to_the_slab_eV": 3.88, "distance_to_its_periodic_image_ang": 8.2, "atoms_from_its_middle_ang": ["Mg 1.52 0.88 0.00", "Mg 0.00 -1.75 0.00", "Mg -1.52 0.87 0.00"], "nearest_slab_atoms_ang": ["Al 0.02 -3.30 -2.36", "Al -2.85 1.67 -2.35", "Al 2.88 1.67 -2.35", "Al -1.43 -0.82 -2.39", "Al 1.47 -0.83 -2.38", "Al 0.02 1.69 -2.38"]}, "heaped": {"shape": "a line", "raised_atoms": 2, "distances_between_neighbours_ang": [2.96, 3.18], "each_atom's_nearest_in_the_slab_ang": ["Al 2.84, Al 2.84, Al 2.84", "Al 5.50", "Al 8.57"], "heights_over_the_clean_slab's_highest_atom_but_H_ang": [2.28, 5.24, 8.43], "largest_move_of_a_slab_atom_but_H_ang": 0.05, "atoms'_Hirshfeld_moments_muB": [0.0, 0.1, 0.3], "moment_of_the_cell_muB": 0.2, "work_function_eV": 3.03, "binding_within_the_cluster_lifted_off_and_frozen_eV": 0.19, "binding_of_that_frozen_cluster_to_the_slab_eV": 1.91, "distance_to_its_periodic_image_ang": 11.3, "atoms_from_its_middle_ang": ["Mg 0.08 -0.04 -3.04", "Mg 0.01 -0.01 -0.07", "Mg -0.09 0.05 3.11"], "nearest_slab_atoms_ang": ["Al 1.52 0.79 -5.33", "Al 0.07 -1.72 -5.33", "Al -1.38 0.79 -5.33"]}}, "lone_adatom": {"binding_against_the_free_atom_eV": {"r²SCAN+rVV10": 1.23, "RPBE": 0.81, "PBEsol": 1.2}, "in_r²SCAN+rVV10": {"each_atom's_nearest_in_the_slab_ang": ["Al 2.84, Al 2.85, Al 2.85"], "heights_over_the_clean_slab's_highest_atom_but_H_ang": [2.28], "largest_move_of_a_slab_atom_but_H_ang": 0.06, "atoms'_Hirshfeld_moments_muB": [0.0], "moment_of_the_cell_muB": 0.0, "work_function_eV": 3.83}}, "free_atom's_unpaired_electrons": {"r²SCAN+rVV10": 0.0, "RPBE": 0.0, "PBEsol": 0.0}, "bulk_metal_cohesive_energy_eV": {"r²SCAN+rVV10": 1.82, "RPBE": 1.33, "PBEsol": 1.72}, "clean_slab_in_r²SCAN+rVV10": {"work_function_eV": 4.14}, "other_runs": "Those of the lone adatom, the clean slab and the other references are in this pair's record of two atoms, and each smaller cluster's in its own.", "notes_on_the_results": {"doubts": ["With 3 Mg, a heaped structure that was about 1.1 eV lower on the rough settings didn't keep that form as it was relaxed further. So the heaped one that is left lies high, and the energies that would rest on it are left out.", "The program questioned the state or energy of the heaped cluster in r²SCAN+rVV10 (density_in_vacuum), the heaped cluster in RPBE (density_in_vacuum) and the heaped cluster in PBEsol (density_in_vacuum)."]}, "run_times": ["search for a cluster's structures on the learned potential PET-MAD-S v1.6.0 (67 atoms): 320 s on 8 vCPUs (Intel Xeon).", "search for a cluster's structures on the learned potential PET-OMat-S v1.0.0 (67 atoms): 181 s on 8 vCPUs (Intel Xeon).", "r²SCAN+rVV10 points of a first look at a cluster (first steps chosen on PET-MAD-S v1.6.0, corrected to them), in the DFT code, 5 runs (67 atoms): 16 to 23 s each on one H100.", "r²SCAN+rVV10 points of a first look at a cluster (first steps chosen on PET-OMat-S v1.0.0, corrected to them), in the DFT code, 7 runs (67 atoms): 14 to 17 s each on one H100.", "r²SCAN+rVV10 points that relax a cluster, with the search for lower states (first steps chosen on PET-OMat-S v1.0.0, corrected to them), in the DFT code, 4 runs (67 atoms): 30 to 44 s each on one H100.", "r²SCAN+rVV10 points that relax a cluster, with the search for lower states (first steps chosen on PET-MAD-S v1.6.0, corrected to them), in the DFT code, 2 runs (67 atoms): 31 to 51 s each on one H100.", "RPBE points that relax a cluster, with the search for lower states (first steps chosen on PET-OMat-S v1.0.0, corrected to them), in the DFT code (67 atoms): 17 s on one H100.", "PBEsol points that relax a cluster, with the search for lower states (first steps chosen on PET-OMat-S v1.0.0, corrected to them), in the DFT code (67 atoms): 16 s on one H100.", "r²SCAN+rVV10 single points of a cluster lifted off its slab, with the search for lower states, in the DFT code, 2 runs (3 atoms): 9 to 10 s each on one H100.", "RPBE points that relax a cluster, with the search for lower states (first steps chosen on PET-MAD-S v1.6.0, corrected to them), in the DFT code (67 atoms): 21 s on one H100.", "PBEsol points that relax a cluster, with the search for lower states (first steps chosen on PET-MAD-S v1.6.0, corrected to them), in the DFT code (67 atoms): 20 s on one H100."]}